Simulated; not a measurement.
{"reaction": "W(CH3)6 + Si2H6 → W(SiH3)(CH3)5 + SiH3CH3", "what": "Silylation in the gas: CH3 on W changes places with SiH3 on the Si of Si2H6.", "about": "One reaction of two uncharged molecules in the gas. The first is a precursor for atomic layer or chemical vapour deposition, a fragment of one or the product of its earlier exchanges, and the other a co-reactant, etchant, by-product or radical that it may meet. Such reactions run where doses overlap, and are only analogues of those on a surface. The reaction was listed by rule, so the same pair may react faster in another way, and its molecules may never have been made. Each is taken as a monomer, though some, such as BH3 and many of Al's, dimerise. Formulas show which atoms are joined, and no multiple bonds.", "method": {"program": "PySCF 2.15.1, in Gaussian basis sets with density fitting. Elements beyond Kr have scalar-relativistic core potentials, and lighter ones no relativity.", "search": "The learned potential OrbMol-v2 searched each molecule's shapes, conformers and spins. It sought the path from random guesses with the bonds half made, and by drawing the free molecules together, and followed each saddle down on both sides. Isomers of one complex are taken to interconvert freely.", "structures": "The lowest few forms of each molecule and the lowest path's saddles were relaxed in ωB97X-D3(BJ), in def2-TZVP with def2-SVP on C and H. So were that path's intermediates, and the reactants' complex and the deepest one where the potential binds them by over 34 kJ/mol, in one whole spin. That functional also gave the harmonic vibrations (by finite differences), the dipoles, the Mayer bond orders and the Hirshfeld charges, whose free atoms are spherical, spin-restricted Hartree–Fock ones.", "energies": "Single points on those structures in def2-TZVPD, with no counterpoise correction. ωB97M-V is the main method, and each molecule has the spin that is lowest in it. Open shells are unrestricted, and so is a singlet saddle, pair's complex or molecule with a partly filled d shell, where ωB97X-D3(BJ) finds that lower. Those states were tested for stability only in that functional, from which the others start. The d⁰ molecules of Cr, Ru and Os were tested too, unless a doubt says otherwise, but are taken as open shells only where all four functionals prefer that by 8 kJ/mol or more, since exact exchange favours it. Other singlet molecules are restricted and untested. r²SCAN has no exact exchange, and usually puts barriers too low. Spin–orbit coupling is left out, but for the levels of free O, OH and halogen atoms, which are from separate first-order PBE0 runs in our DFT code.", "CCSD(T)": "On restricted Hartree–Fock orbitals with a frozen core, in def2-TZVPP, plus MP2's change on going to def2-QZVPP. It isn't extrapolated to a complete basis. Transition metals' outer s and p shells, and the d shells of Ga to Br and In to I, are correlated in these valence bases with no counterpoise correction, which overbinds their saddles and complexes (by up to 26 kJ/mol, or 39%, in a few tests in MP2).", "thermal_terms": "Ideal gases at 1 bar, of rigid rotors with unscaled harmonic vibrations, each in one conformer. The entropy of modes under about 100 cm⁻¹ is damped by Grimme's formula. All the methods share these terms.", "rates": "Transition-state theory from the free reactants over each saddle, with Eckart's tunnelling. That is in series with their meeting, as hard spheres 5 Å across, and with the products' parting, by detailed balance with such a meeting (or for a single product, with its falling apart at kT/h). They're forward rates, in the limit of high pressure, with any complex in a steady state. An error of 10 kJ/mol changes one eightfold at 300 °C. The shared entropies' error can be tenfold too, and isn't in the spread."}, "known_errors": ["Against measurements on small molecules, ωB97M-V missed three of our five marks. Its reaction enthalpies are off by 7 kJ/mol on average (8%) in 27 cases with no transition metal, which passed, and by 20 (24%) in 14 with one, which missed. Its 16 rates of abstraction are off threefold on average, which passed. Its 12 other rates are off twentyfold, and their changes between like cases by 106%, which missed. The worst are its only two of transition metals: Ti(NMe2)4 with NH3 is ten million times too slow, for no known reason, and Fe(CO)4 with H2, which changes spin, 20,000 times too fast. Its 20 activation energies are off by 7 kJ/mol (42%), which missed. In that order CCSD(T), which lacks that Ti case, is off by 6%, 16%, elevenfold, eightfold and 21%. Four more cases have no calculated rate. Nearly all the rates are of silanes and germanes, and none is of Mo, W, Ru, Rh or Ir, nor of an exchange between centres, a silylation, an addition to an oxo or a transfer of O.", "In 47 random cases with a rate, most of them small, a separate search from other random starts gave one over ten times higher in 1 (2%), by 300,000 times, and over ten times lower in 2.", "DFT refines only the potential's lowest saddle for a stage, unless that fails. "], "molecules": {"W(CH3)6": {"spin": "singlet", "reacting_bonds": ["W–C 2.13 Å, order 1.09"], "charges_e": ["W +0.64"], "dipole_D": 1.19, "symmetry_number": 3}, "Si2H6": {"spin": "singlet", "reacting_bonds": ["Si–Si 2.33 Å, order 0.95"], "charges_e": ["Si +0.20"], "dipole_D": 0.0, "symmetry_number": 6}, "W(SiH3)(CH3)5": {"spin": "singlet", "reacting_bonds": ["W–Si 2.51 Å, order 0.98"], "charges_e": ["W +0.53"], "dipole_D": 2.54, "symmetry_number": 1}, "SiH3CH3": {"spin": "singlet", "reacting_bonds": ["Si–C 1.87 Å, order 1.10"], "charges_e": ["Si +0.31"], "dipole_D": 0.83, "symmetry_number": 3}}, "reaction_enthalpy_at_298_K_kJ_mol": {"ωB97M-V": -60.9, "PW6B95-D3(BJ)": -59.9, "PBE0-D3(BJ)": -58.1, "r²SCAN-D4": -50.5, "CCSD(T)": -52.3, "range": "10.4 kJ/mol, 18% of their mean size", "signs": "agree"}, "of_which_zero_point_kJ_mol": 2.7, "reaction_entropy_at_298_K_J_mol_K": 5.0, "ωB97M-V_reaction_free_energy_at_1_bar_kJ_mol": {"100 °C": -62.8, "200 °C": -63.2, "300 °C": -63.5, "400 °C": -63.8}, "paths": [{"whole_spin": "singlet", "tries": 176, "path": "The lowest found. A lower one may exist.", "stages": [{"saddle_between": "an intermediate with both the old and the new bonds and the products' complex, by descents in DFT", "imaginary_mode_cm-1": "80i", "enthalpy_over_the_free_reactants_at_298_K_kJ_mol": {"ωB97M-V": 115.3, "PW6B95-D3(BJ)": 102.9, "PBE0-D3(BJ)": 117.1, "r²SCAN-D4": 139.2, "range": "36.3 kJ/mol, 31% of their mean size", "signs": "agree"}, "of_which_zero_point_kJ_mol": 27.6, "entropy_at_298_K_J_mol_K": -225.5, "parting": ["W–C 2.31 Å, order 0.61", "Si–Si 2.68 Å, order 0.30"], "forming": ["W–Si 2.65 Å, order 0.71", "Si–C 2.22 Å, order 0.51"], "other_bonds_between_the_two": ["W–Si 2.79 Å, order 0.39", "C–Si 2.55 Å, order 0.18", "C–Si 2.65 Å, order 0.14"], "charge_on_the_first_reactants_atoms_e": 0.09, "structure_Å": "W 0.00 0.00 0.00; C 0.37 0.05 -2.28; H 0.09 -0.77 -2.95; H 1.36 -0.22 -1.87; H 0.53 0.97 -2.85; C 0.35 -2.05 -0.60; H -0.26 -2.47 -1.41; H 1.42 -2.19 -0.85; H 0.15 -2.64 0.32; C -2.04 -0.97 -0.09; H -2.89 -0.35 0.22; H -2.32 -1.54 -0.99; H -1.86 -1.72 0.69; C 1.15 1.82 -0.40; H 1.27 2.35 0.56; H 2.15 1.48 -0.70; H 0.80 2.54 -1.15; C -0.89 0.38 1.96; H -1.95 0.64 2.07; H -0.29 1.08 2.54; H -0.76 -0.62 2.41; C 1.66 -0.36 1.33; H 2.52 -0.55 0.67; H 1.50 -1.26 1.94; H 1.92 0.47 2.00; Si -1.52 2.18 0.11; H -1.59 3.10 -1.05; H -2.90 1.94 0.58; H -0.84 2.98 1.16; Si -1.76 0.63 -2.07; H -3.08 1.03 -1.50; H -1.45 1.74 -3.00; H -2.10 -0.55 -2.90"}]}], "rates": {"°C": [100, 200, 300, 400], "log10_rate_constant_cm3_per_molecule_and_s": {"ωB97M-V": [-34.3, -30.7, -28.3, -26.7], "PW6B95-D3(BJ)": [-32.6, -29.3, -27.2, -25.7], "PBE0-D3(BJ)": [-34.6, -30.9, -28.5, -26.8], "r²SCAN-D4": [-37.7, -33.3, -30.5, -28.5], "range": [5.1, 4.0, 3.3, 2.8]}, "ωB97M-V_log10_chance_per_collision": [-24.8, -21.3, -18.9, -17.3], "ωB97M-V_limited_at_300_°C_by": "a saddle", "ωB97M-V_tunnelling_factor_at_the_highest_saddle": [1.0, 1.0, 1.0, 1.0]}, "doubts": ["Some of these results are doubtful; see the notes after them."], "notes_on_the_results": {"doubts": ["On the potential the singlet saddle's descent towards the reactants stops in a strained form, about 93 kJ/mol over them. The way between the two wasn't sought, so the barrier may be higher.", "In DFT the singlet path stops at an intermediate, and the rest of the way wasn't followed, so a higher saddle may have been missed."]}, "run_times": ["search over shapes, conformers and spins, with the learned potential OrbMol-v2, 2 runs (25 atoms): 59 to 63 s each on 16 vCPUs (Intel Xeon).", "ωB97X-D3(BJ) relaxations and vibrations, and single points in four functionals, in PySCF, 2 runs (25 atoms): 1,721 to 2,632 s each on 8 vCPUs (AMD EPYC).", "search over shapes, conformers and spins, with the learned potential OrbMol-v2, 2 runs (8 atoms): 14 to 16 s each on 4 vCPUs (Intel Xeon).", "ωB97X-D3(BJ) relaxations and vibrations, and single points in four functionals, in PySCF, 2 runs (8 atoms): 60 to 72 s each on 4 vCPUs (AMD EPYC).", "search for a reaction's path, with the learned potential OrbMol-v2, 2 runs (33 atoms): 1,459 to 2,852 s each on 16 vCPUs (AMD EPYC, Intel Xeon).", "ωB97X-D3(BJ) saddle search and vibrations, and single points in four functionals, in PySCF (33 atoms): 9,628 s on 16 vCPUs (AMD EPYC).", "CCSD(T) in a triple-zeta basis, and MP2 in that and a quadruple-zeta one, in PySCF, 2 runs (25 atoms): 7,161 to 8,528 s each on 32 vCPUs (AMD EPYC, Intel Xeon).", "CCSD(T) in a triple-zeta basis, and MP2 in that and a quadruple-zeta one, in PySCF, 2 runs (8 atoms): 39 to 59 s each on 4 vCPUs (AMD EPYC)."]}